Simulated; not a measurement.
{"property": "how strain changes a point defect's energies", "host": "monoclinic ZrO2", "formula": "ZrO2", "defect": "Cl on a site of O paired with Ga on a site of Zr", "symbol": "Cl_O–Ga_Zr", "method": "Plane-wave PAW DFT, in a supercell of 144 sites with one k-point away from Γ, Gaussian smearing of 0.01 eV and no symmetry, at 0 K and without vibrations, dispersion or spin–orbit coupling. Each charge starts from its own lowest site, structure and spin, which a search of many sites, rebonded shapes and random moves had found in r²SCAN and HSE06, without strain and with an older build. HSE06 relaxed the atoms to 0.005 eV/Å without strain, and to 0.01 at each strain of the series. DD-r²SCAN and r²SCAN each moved the atoms again, without strain. Each method has its own lattice and elastic constants, and its cutoff's middle is 510 eV in HSE06, 570 eV in DD-r²SCAN and 570 eV in r²SCAN. DD-r²SCAN is a dielectric-dependent global hybrid on r²SCAN, whose 20.6% of exact exchange is the inverse of r²SCAN's optical permittivity. Each relaxed cell was searched for lower electronic states. A strained one starts from the unstrained structure and magnetic order, so another form may come lower under strain. Dipoles come from the stress less the perfect supercell's, averaged over the defect's own symmetry. Charged formation energies have Kumagai and Oba's correction, with r²SCAN's static permittivity and its slope in the strain. Their dipoles take the band edge's own slope, in place of the program's estimated offset.", "known_error": "Against measurements, and as a share of their mean size, HSE06 missed the volumes of 12 dopants in Si, Ge, GaAs and diamond by 20% on average, the pressure shifts of 16 levels in Si, Ge, GaAs and InP by 19%, and the traceless dipoles of 6 defects in Si and diamond by 26%, with every clear sign right. Most of those levels' shifts are largely the band's own. No other host was checked, and so no oxide or nitride.", "definitions": "Strain and stress are positive in tension. The conventional cell's a lies along x and its b in the plane of x and y, and tensors are listed as xx, yy, zz, yz, xz and xy. The elastic dipole is minus the formation energy's slope in the strain, with the atoms' chemical potentials fixed. The relaxation volume is that energy's slope in the pressure, where 1 Å³ is 6.24 meV/GPa. It's the crystal's change of volume at a fixed number of sites. An atom's listed neighbours are only its nearest, and may leave out bonds that are over about a tenth longer. A charged defect's values depend on where its electrons go, and have the Fermi level tied to the valence band's top unless they name the conduction band. Where a strain splits either edge, dipoles and slopes take its mean, while the series takes the highest valence state and the lowest conduction one. Under biaxial strain the crystal is a film on the named plane with a free face, and under uniaxial stress a bar along the named direction with free sides, both by linear elasticity. The values hold only for the printed form and its copies under the host's symmetry. Any form on an unlike site or along an unlike bond wasn't strained, though it can lie close in energy and have slopes of the other sign.", "notes": ["By the search it can also take the charge +4, at which it wasn't strained.", "At a biaxial strain of -2% in HSE06, the charge 0 may have changed its form, as an atom moved 0.41 Å."], "host_crystal": {"space_group": "P2_1/c", "a_b_c_Å": {"HSE06": [5.15, 5.197, 5.323], "DD-r²SCAN": [5.135, 5.199, 5.305], "r²SCAN": [5.153, 5.225, 5.33]}, "β_in_HSE06_degrees": 99.6, "volume_per_atom_Å3": {"HSE06": 11.71, "DD-r²SCAN": 11.65, "r²SCAN": 11.8}, "bulk_modulus_GPa": {"HSE06": 203, "DD-r²SCAN": 185, "r²SCAN": 176}, "elastic_constants_in_HSE06_GPa": {"C11": 344, "C12": 177, "C13": 107, "C15": 45, "C22": 393, "C23": 170, "C25": -6, "C33": 293, "C35": 1, "C44": 87, "C46": -10, "C55": 92, "C66": 130}, "band_gap_eV": {"HSE06": 5.3, "DD-r²SCAN": 6.02, "r²SCAN": 4.15}, "gap_under_pressure_meV_per_GPa": {"HSE06": -3.6, "DD-r²SCAN": 1.9, "r²SCAN": 0.8}, "dipole_to_add_per_unit_charge_for_the_conduction_band_in_HSE06_eV": [0.1, 3.7, -3.5, 0.0, -2.1, 0.0]}, "states": [{"charge": 0, "net_spin_μB": 0, "structure_in_HSE06": {"point_group_within_0.1_Å": "1", "in_words": "One Ga has 5 O at 1.89 to 2.10 Å and 1 Cl at 2.31 Å, and lies 0.60 Å from a site of Zr, which in the perfect crystal has 7 neighbours at a mean 2.15 Å. One Cl has 1 Ga at 2.31 Å, 2 Zr at 2.48 to 2.52 Å and 2 O at 2.69 to 2.75 Å, and lies 0.32 Å from a site of O, which in the perfect crystal has 3 neighbours at a mean 2.08 Å. The host's other largest moves are O by 0.35 Å.", "nearest_atoms_Å": ["Ga 0.55 0.93 -0.42", "Cl -0.56 -0.90 0.45", "O 1.64 2.16 -1.35", "O -1.18 1.72 -0.47", "O 1.18 1.85 1.23", "O -0.20 0.01 -2.11", "O 2.01 -0.48 -0.96", "Zr -2.66 -2.23 0.36", "Zr 0.09 -1.73 2.74", "O 1.72 -0.76 1.87"]}, "Bader_charges_and_volumes_in_HSE06": "Ga +2.01 e and 7.2 Å³; Cl -0.67 e and 19.8 Å³; the perfect host's O -1.36 e and 12.7 Å³; the perfect host's Zr +2.73 e and 9.8 Å³", "elastic_dipole_eV": {"HSE06": [8.2, 6.2, 10.3, -7.5, 3.2, 3.8], "DD-r²SCAN": [7.4, 5.7, 9.0, -7.7, 3.2, 3.9], "r²SCAN": [7.5, 5.7, 8.8, -7.2, 3.1, 3.7]}, "relaxation_volume_Å3": {"HSE06": 6.6, "DD-r²SCAN": 6.4, "r²SCAN": 6.7}, "slopes_of_the_formation_energy": {"meV_per_%_of_biaxial_strain": {"(0 0 1)": {"HSE06": -33, "DD-r²SCAN": -29, "r²SCAN": -32}}, "meV_per_%_of_strain_under_uniaxial_stress": {"[1 0 0]": {"HSE06": -27, "DD-r²SCAN": -29, "r²SCAN": -29}}}}, {"charge": -2, "net_spin_μB": 0, "structure_in_HSE06": {"point_group_within_0.1_Å": "1", "in_words": "One Ga lies between the sites, with 2 O at 1.89 to 1.95 Å. One Cl lies between the sites, with 1 Ga at 2.54 Å, 1 Zr at 2.56 Å, 9 O at 2.73 to 3.11 Å, 2 Zr at 2.75 to 2.87 Å and 1 Zr at 3.10 Å. A site of Zr, which in the perfect crystal has 7 neighbours at a mean 2.15 Å, is empty, with 2 O at 2.10 to 2.23 Å and 4 O at 2.45 to 2.69 Å from its middle. A site of O, which in the perfect crystal has 3 neighbours at a mean 2.08 Å, is empty, with 2 Zr at 2.12 to 2.25 Å from its middle. The host's other largest moves are O by 0.78 Å, O by 0.41 Å, O by 0.36 Å and O by 0.35 Å.", "nearest_atoms_Å": ["Ga -0.16 -1.09 0.77", "Cl -0.06 1.02 -0.63", "O -1.07 -1.84 -0.71", "O 1.35 -2.29 1.05", "Zr 0.29 1.34 2.20", "Zr -2.37 1.96 -0.05", "O 1.94 -2.41 -1.69", "O 2.53 0.52 -1.60", "O 2.02 0.47 1.40", "Zr 1.17 1.39 -3.06", "O 0.12 -0.32 -3.00", "O -1.16 3.52 -0.68", "O 1.78 2.99 -1.64", "O -1.13 0.18 3.23", "O 1.36 3.00 1.01", "O -2.88 0.40 -1.41", "O -0.60 2.49 -3.31", "Zr 2.89 1.79 -0.02", "O 0.52 0.98 -5.15"]}, "Bader_charges_and_volumes_in_HSE06": "Ga +0.93 e and 13.4 Å³; Cl -0.73 e and 19.4 Å³", "elastic_dipole_eV": {"HSE06": [12.4, 13.9, 6.0, -2.9, 1.3, 0.2], "DD-r²SCAN": [13.1, 11.6, 9.7, -3.1, 1.3, 0.2], "r²SCAN": [13.0, 11.5, 9.4, -2.7, 1.4, 0.3]}, "relaxation_volume_Å3": {"HSE06": 7.4, "DD-r²SCAN": 9.3, "r²SCAN": 9.7}, "relaxation_volume_with_the_Fermi_level_at_the_conduction_band_Å3": {"HSE06": 8.6, "DD-r²SCAN": 8.7, "r²SCAN": 9.4}, "slopes_of_the_formation_energy": {"meV_per_%_of_biaxial_strain": {"(0 0 1)": {"HSE06": -201, "DD-r²SCAN": -144, "r²SCAN": -145}}, "meV_per_%_of_strain_under_uniaxial_stress": {"[1 0 0]": {"HSE06": -54, "DD-r²SCAN": -70, "r²SCAN": -68}}}}], "levels": [{"transition": "(0/-2)", "notes": ["In r²SCAN it lies outside the gap."], "above_the_valence_band_eV": {"HSE06": 5.04, "DD-r²SCAN": 5.49, "r²SCAN": 4.2}, "growth_of_its_distance_from_the_valence_band_meV_per_GPa": {"HSE06": 3, "DD-r²SCAN": 9, "r²SCAN": 9}, "growth_of_its_distance_from_the_conduction_band_meV_per_GPa": {"HSE06": -6, "DD-r²SCAN": -7, "r²SCAN": -9}}], "agreement_of_the_methods": "Each of the defect's volumes and slopes has 3 methods. Of the 9 that aren't close to zero, they agree on every sign, and their range is a median 23% of the largest size. They agree on the order of the charges' volumes.", "series_in_HSE06": {"hydrostatic_pressure": {"volume_change_%": [-1.5, 0.0, 1.5], "pressure_GPa": [2.91, 0.0, -3.05], "band_gap_eV": [5.294, 5.296, 5.311], "charge_0": {"change_in_formation_energy_meV": [112, 0, -136], "mean_distance_from_Ga_to_its_5_nearest_O_Å": [1.988, 1.989, 1.992], "mean_distance_from_Cl_to_its_1_nearest_Ga_Å": [2.311, 2.315, 2.324]}, "charge_-2": {"change_in_formation_energy_meV": [151, 0, -129], "mean_distance_from_Ga_to_its_2_nearest_O_Å": [1.907, 1.918, 1.929], "mean_distance_from_Cl_to_its_1_nearest_Ga_Å": [2.528, 2.541, 2.553]}, "(0/-2)_above_the_valence_band_eV": [5.061, 5.042, 5.046]}, "biaxial_strain_on_(0 0 1)": {"strain_%": [-2.0, -1.0, 0.0, 1.0, 2.0], "stress_GPa": [-8.19, -4.09, 0.0, 3.97, 7.74], "volume_change_per_unit_strain": 1.05, "band_gap_eV": [5.553, 5.396, 5.296, 5.226, 5.17], "rise_of_the_valence_top_beyond_its_mean_slope_meV": [-42, -12, 0, -10, -36], "charge_0": {"change_in_formation_energy_meV": [-36, 13, 0, -46, -112], "mean_distance_from_Ga_to_its_5_nearest_O_Å": [1.969, 1.978, 1.989, 1.998, 2.004], "mean_distance_from_Cl_to_its_1_nearest_Ga_Å": [2.264, 2.279, 2.315, 2.354, 2.396]}, "charge_-2": {"change_in_formation_energy_meV": [422, 198, 0, -201, -417], "mean_distance_from_Ga_to_its_2_nearest_O_Å": [1.907, 1.912, 1.918, 1.925, 1.934], "mean_distance_from_Cl_to_its_1_nearest_Ga_Å": [2.47, 2.501, 2.541, 2.581, 2.618]}, "(0/-2)_above_the_valence_band_eV": [5.271, 5.135, 5.042, 4.965, 4.89]}, "uniaxial_stress_along_[1 0 0]": {"strain_%": [-1.0, 0.0, 1.0], "stress_GPa": [-2.3, 0.0, 2.43], "volume_change_per_unit_strain": 0.47, "band_gap_eV": [5.296, 5.296, 5.285], "charge_0": {"change_in_formation_energy_meV": [25, 0, -28], "mean_distance_from_Ga_to_its_5_nearest_O_Å": [1.99, 1.989, 1.99], "mean_distance_from_Cl_to_its_1_nearest_Ga_Å": [2.316, 2.315, 2.316]}, "charge_-2": {"change_in_formation_energy_meV": [42, 0, -54], "mean_distance_from_Ga_to_its_2_nearest_O_Å": [1.913, 1.918, 1.923], "mean_distance_from_Cl_to_its_1_nearest_Ga_Å": [2.533, 2.541, 2.544]}, "(0/-2)_above_the_valence_band_eV": [5.051, 5.042, 5.029]}}, "run_times": ["HSE06 relaxation and search for lower states of the perfect supercell, in the DFT code (144 atoms): 37 s on one H200.", "HSE06 relaxation and search for lower states, in the DFT code, 2 runs (144 atoms): 34 to 37 s each on one H100.", "HSE06 relaxations and searches for lower states under strain of the perfect supercell, in the DFT code, 2 runs (144 atoms): 54 to 107 s each on one H100.", "HSE06 relaxations and searches for lower states under strain of the perfect supercell, in the DFT code (144 atoms): 51 s on one H200.", "HSE06 relaxations and searches for lower states under strain, in the DFT code, 2 runs (144 atoms): 228 to 241 s each on one H100.", "DD-r²SCAN relaxation and search for lower states of the perfect supercell, in the DFT code (144 atoms): 49 s on one H200.", "DD-r²SCAN relaxation and search for lower states, in the DFT code, 2 runs (144 atoms): 51 to 54 s each on one H100.", "r²SCAN relaxation and search for lower states of the perfect supercell, in the DFT code (144 atoms): 147 s on 8 vCPUs (AMD EPYC).", "r²SCAN relaxation and search for lower states, in the DFT code, 2 runs (144 atoms): 273 to 277 s each on 8 vCPUs (AMD EPYC 9755)."]}